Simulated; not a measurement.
{"property": "local vibrational modes of a defect", "host": "zinc-blende CdTe", "formula": "CdTe", "defect": "As on a site of Te paired with an interstitial H", "symbol": "As_Te–H_i", "charge": "0", "space_group_of_the_host": "F-43m", "series": ["Local modes of an interstitial H paired with another defect, in zinc-blende CdTe", "Local modes of As_Te–H_i in zinc-blende CdTe, by charge", "Local modes of As_Te–H_i(0) across hosts"], "method": "Every value is calculated by DFT, and not measured, in the plane-wave PAW program VASP 6.6.1, and is in the meta-GGA r²SCAN unless it's under another method's name. The cell has 64 sites, on the lattice of r²SCAN in our DFT code, with a shifted 2×2×2 k-mesh, a cutoff of 500 eV and the PAW files As_GW, Cd_GW, H_GW and Te_GW. Each run began with a rough one in PBEsol. The form and spin that it starts from were the lowest at this charge in HSE06, in a search of many sites, shapes and spins in our DFT code, on an earlier build, in which this charge is stable for some Fermi levels. That leaves out states whose carrier spreads into the host's bands. Such a search misses a lower form in about 4% of cases. r²SCAN relaxed that start, and moved the light atom (H#1) by ±0.02 Å along three axes. The other force constants began as the perfect supercell's in r²SCAN, with guessed springs for new bonds. Those that a local mode needs were then calculated, by further moves along it, until at least 95% of it lay along calculated moves. That analysis is by our own code. To compare methods, r²SCAN, the screened hybrid HSE06 and the GGAs PBEsol and RPBE were each set to relax the defect in a cell of 64 sites with one k-point, and to move it there along the highest of those modes, up to three (only the highest of a degenerate set), allowing for a small change in their shape. All keep that one lattice. Each method's own would change its values. A stretch's anharmonic levels solve Schrödinger's equation on r²SCAN's curve along that mode alone. That leaves out its coupling to bends, rotation and the neighbours' own motion, which matters most for H between two atoms or in a strong hydrogen bond. There is no dispersion term, spin–orbit coupling, temperature or zero-point expansion of the lattice.", "lab_check": "For modes of H, r²SCAN passed a check against 43 measured lines, mostly stretches, in Si, Ge, III–V and II–VI compounds and oxides. Taking the anharmonic fundamental where one is given, it was 3.3% off on average and 12% at worst, and its changes between defects in one host were 15% off, with the right sign in all 61 that were over 3%. Ten of those stretches have only a harmonic value, which was 5% too high on average. With the same anharmonic shifts, HSE06 was about 4% off (mostly too high), PBEsol 6% (mostly too low) and RPBE 3%. Over both H and heavier atoms, 45 isotope shifts were 4.6% off. Most of the measured lines were read in abstracts, reviews and tables, and no mode in a gap of the host's bands was among them.", "known_error": "No larger cell was tried in this host. In silicon, a cell of this size with this k-mesh mostly gave wavenumbers up to 3% lower than one of 216 sites, and another structure for H beside Pt or Ag. Harder PAW files at 950 eV changed 115 defects' modes by 0.5% on average and 7% at most. Moving every atom changed three defects' by at most 0.2%. A mode near a band's edge can count as local in one cell and not in another, and one can be missed if it's weakly localised, above all in a gap, or if it lies mostly on a displaced neighbour. Under 1,000 cm⁻¹ HSE06's values, which come from its forces, are now and then rough. ", "definitions": "A local mode here lies outside the perfect crystal's phonon bands (over 1% above their top, or in a gap and 2.5% clear of them), and has at least 30% of its kinetic energy on the light atoms and their neighbours. The defect's other atoms may have modes of their own, which are given apart, and only where they were calculated and lie over 2% above the bands. The point group is that of the atoms within about 3 Å of the defect, to 0.05 Å. Modes that it makes degenerate are given as one, at their mean, since the cell's shape and its k-points can split them, and can lower the point group too. Wavenumbers are harmonic unless they're called anharmonic, and are for each element's commonest isotope. Whether a mode shows in infrared absorption or Raman scattering isn't calculated. A light atom's force constants and own wavenumbers are with every other atom held, along its three principal axes, and aren't lines of a spectrum. Its quartiles are those of the wavenumbers among which its kinetic energy along that axis is shared once all atoms move. Inside the host's bands these are rough, since they rest mostly on the perfect crystal's force constants, and are no sharp lines. A small v is a vacancy.", "structure_in_r²SCAN": {"shape": "One As lies 0.32 Å from a 4-fold site of Te, with 1 H at 1.53 Å and 3 Cd at 2.62 Å. One H lies between the sites, with 1 As at 1.53 Å and 1 Cd at 2.16 Å. Those two atoms are 1.53 Å apart.", "point_group": "C3v", "atoms_Å": {"H#1": "0.000 0.000 0.000", "As#2": "-0.884 -0.886 0.885", "Cd#3": "1.248 1.246 -1.248", "Cd#4": "0.864 -2.265 2.264", "Cd#5": "-2.263 -2.265 -0.863", "Cd#6": "-2.264 0.861 2.264"}, "largest_force_left_eV/Å": 0.005}, "electrons_in_r²SCAN": {"net_spin_μB": 0, "least_gap_within_one_spin_at_the_k_point_eV": 2.02, "energies_of_other_net_spins_above_it_unrelaxed_with_64_sites_and_one_k_point_eV": {"2 μB": 1.98}}, "top_of_the_host's_phonon_bands_in_r²SCAN": "158 cm⁻¹, from the force constants of a perfect cell of 216 sites. Those lack the long-range field of the longest longitudinal optical waves, which may lie higher, or in a gap. Without that field a gap among the optical bands can also close, and a mode in it then isn't listed.", "local_modes": [{"r²SCAN_wavenumber_cm⁻¹": 2067, "degeneracy": 1, "lies": "1205% above the host's phonon bands", "motion": "It mainly stretches As#2–H#1.", "shares_of_its_kinetic_energy": {"H#1": 0.99}, "moves_for_a_longest_of_1": {"H#1": "0.58 0.58 -0.58"}, "changes_of_bonds_with_those_moves": {"H#1–As#2": 1.01, "H#1–Cd#3": -1.0}, "direction_of_H#1's_move": "0° from a ⟨111⟩ direction", "isotopes_in_r²SCAN": [{"change": "D in place of H at H#1", "wavenumber_cm⁻¹": 1470, "shift_cm⁻¹": -596.1, "ratio_of_H's_to_D's": 1.405}], "anharmonic_in_r²SCAN": {"fundamental_cm⁻¹": 2007, "change_from_the_harmonic_%": -2.9, "first_overtone_cm⁻¹": 3971, "fundamental_with_D_cm⁻¹": 1438, "ratio_of_H's_to_D's": 1.395, "change_in_As#2–H#1_in_Å_and_energy_in_eV": ["-0.326 1.492", "-0.163 0.277", "0.000 0.000", "0.163 0.162", "0.326 0.530", "0.489 1.051"], "notes": ["Of the terms that are left out, the neighbours' giving way to its mean pull would by itself lower it by roughly 1%."]}, "by_method_with_64_sites_and_one_k_point_cm⁻¹": {"r²SCAN": 2080, "HSE06": 2098, "PBEsol": 1950, "RPBE": 2021}, "methods'_range_as_%_of_their_mean": 7.3}, {"r²SCAN_wavenumber_cm⁻¹": 426, "degeneracy": 2, "split_in_this_cell_into_cm⁻¹": [426, 426], "lies": "169% above the host's phonon bands", "motion": "H#1 moves across its bond to As#2: a bend, or wag.", "shares_of_its_kinetic_energy": {"H#1": 0.97, "As#2": 0.02}, "isotopes_in_r²SCAN": [{"change": "D in place of H at H#1", "wavenumber_cm⁻¹": 307, "shift_cm⁻¹": -118.7, "ratio_of_H's_to_D's": 1.387}], "by_method_with_64_sites_and_one_k_point_cm⁻¹": {"r²SCAN": 433, "HSE06": 447, "PBEsol": 436, "RPBE": 418}, "methods'_range_as_%_of_their_mean": 6.6}, {"r²SCAN_wavenumber_cm⁻¹": 203, "degeneracy": 2, "split_in_this_cell_into_cm⁻¹": [204, 203], "lies": "29% above the host's phonon bands", "motion": "It's mostly a motion of other atoms, with under a tenth of its kinetic energy on H#1.", "shares_of_its_kinetic_energy": {"As#2": 0.71, "Cd#5": 0.09, "Cd#6": 0.09, "Cd#4": 0.09, "H#1": 0.02}, "isotopes_in_r²SCAN": [{"change": "D in place of H at H#1", "wavenumber_cm⁻¹": 201, "shift_cm⁻¹": -2.8, "ratio_of_H's_to_D's": 1.014}], "by_method_with_64_sites_and_one_k_point_cm⁻¹": {"r²SCAN": 208, "HSE06": 200, "PBEsol": 195, "RPBE": 209}, "methods'_range_as_%_of_their_mean": 7.1}], "light_atoms_in_r²SCAN": [{"atom": "H#1", "neighbours_Å": {"As#2": 1.533, "Cd#3": 2.161}, "angle_between_them_°": 180, "principal_axes": [{"axis": "-0.58 -0.58 0.58", "force_constant_eV/Å²": 15.6, "own_wavenumber_cm⁻¹": 2054, "quartiles_cm⁻¹": [2070, 2070, 2070]}, {"axis": "0.25 0.55 0.80", "force_constant_eV/Å²": 0.66, "own_wavenumber_cm⁻¹": 420, "quartiles_cm⁻¹": [430, 430, 430]}, {"axis": "-0.78 0.60 -0.18", "force_constant_eV/Å²": 0.65, "own_wavenumber_cm⁻¹": 420, "quartiles_cm⁻¹": [430, 430, 430]}], "harmonic_zero_point_energy_saved_by_D_meV": 52}], "bonds_by_method_with_64_sites_and_one_k_point_Å": {"H#1–As#2": {"r²SCAN": 1.532, "HSE06": 1.532, "PBEsol": 1.559, "RPBE": 1.548}}, "host_crystal": {"primitive_cell_Å": ["3.2787 -3.2787 0.0000", "-3.2787 0.0000 -3.2787", "3.2787 3.2787 0.0000"], "supercell_matrices": {"64 sites": [[-2, -4, -2], [-2, 0, 2], [-2, 0, -2]]}}, "run_times": ["r²SCAN relaxation, force constants and local modes, in VASP, in the small cell, on a 2×2×2 k-mesh (65 atoms): 4,463 s on 32 vCPUs (Intel Xeon).", "r²SCAN relaxation and displacements, in VASP, in the small cell (65 atoms): 1,042 s on 32 vCPUs (Intel Xeon).", "HSE06 relaxation and displacements, in VASP, in the small cell (65 atoms): 3,212 s on 32 vCPUs (AMD EPYC).", "PBEsol relaxation and displacements, in VASP, in the small cell (65 atoms): 231 s on 32 vCPUs (AMD EPYC).", "RPBE relaxation and displacements, in VASP, in the small cell (65 atoms): 372 s on 32 vCPUs (AMD EPYC).", "r²SCAN single point at another spin, in VASP, in the small cell (65 atoms): 169 s on 32 vCPUs (Intel Xeon)."]}